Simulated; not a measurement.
{"series": "Ordered monolayers: R = phenyl; bare TiN(100); 4.48 molecules per nm²", "what_changes": "the head", "about": "These values are gathered from the members' own records, and the series may have further members that aren't given here. A pair of members is compared in the methods that have both. The methods disagree on it if two put it in opposite orders, each by more than any stated margin, and it's otherwise too close to tell if one is within that margin. Signs are counted likewise. A percentage is null where the mean size is within the margin. Agreement between methods doesn't show that they're right.", "quantities": [{"quantity": "the energy of the equation, per molecule, in eV", "methods_and_checks": ["Plane-wave PAW DFT in VASP 6.6.1, at 0 K with no vibrations. rev-vdW-DF2 relaxed the structures, and r²SCAN+rVV10, optB88-vdW and BEEF-vdW are single points on those. These calculations missed our marks against measured monolayers, as their changes of work function are off by 69 to 87%, mostly too negative, and their energies are unchecked. A second, harder search of 55 random layers found a packing over 0.1 eV lower for 3 of them, by up to 0.3 eV (16%). It moved their changes of work function, which depend strongly on the packing, by about 0.14 eV (12%) on average, and by up to 1.6 eV."], "members": [{"member": "R–COOH → RCOO* + ½ H₂", "rev-vdW-DF2": -2.59, "r²SCAN+rVV10": -2.88, "optB88-vdW": -2.9, "BEEF-vdW": -2.29}, {"member": "R–C≡CH → RCC* + ½ H₂", "rev-vdW-DF2": -0.66, "r²SCAN+rVV10": -0.87, "optB88-vdW": -0.91, "BEEF-vdW": -0.51}, {"member": "R–NH₂ → RNH₂*", "rev-vdW-DF2": -1.02, "r²SCAN+rVV10": -1.16, "optB88-vdW": -1.21, "BEEF-vdW": -0.62}, {"member": "R–OH → RO* + ½ H₂", "rev-vdW-DF2": -1.58, "r²SCAN+rVV10": -1.79, "optB88-vdW": -1.86, "BEEF-vdW": -1.41}, {"member": "R–PO(OH)₂ → RPO₃* + H₂", "rev-vdW-DF2": -2.93, "r²SCAN+rVV10": -3.36, "optB88-vdW": -3.37, "BEEF-vdW": -2.52}, {"member": "R–PO(OH)₂ → RPO₃H* + ½ H₂", "rev-vdW-DF2": -3.25, "r²SCAN+rVV10": -3.63, "optB88-vdW": -3.6, "BEEF-vdW": -2.63}, {"member": "R–SH → RS* + ½ H₂", "rev-vdW-DF2": -1.37, "r²SCAN+rVV10": -1.53, "optB88-vdW": -1.59, "BEEF-vdW": -0.92}, {"member": "R–SO₃H → RSO₃* + ½ H₂", "rev-vdW-DF2": -2.68, "r²SCAN+rVV10": -3.05, "optB88-vdW": -3.05, "BEEF-vdW": -2.17}], "agreement": {"margin": 0.1, "all methods": {"on_each_member's_sign": {"agree": 8, "disagree": 0}, "on_each_pair's_order": {"agree": 27, "disagree": 1}}, "r²SCAN+rVV10 against rev-vdW-DF2": {"on_each_member's_sign": {"agree": 8, "disagree": 0}, "on_each_pair's_order": {"agree": 27, "disagree": 0, "too_close_to_tell": 1}, "mean_difference": -0.274, "mean_absolute_difference_as_percent_of_the_mean_size": 13.6, "mean_absolute_difference_in_changes_between_members_as_percent_of_their_mean_size": 11.3}, "optB88-vdW against rev-vdW-DF2": {"on_each_member's_sign": {"agree": 8, "disagree": 0}, "on_each_pair's_order": {"agree": 27, "disagree": 0, "too_close_to_tell": 1}, "mean_difference": -0.301, "mean_absolute_difference_as_percent_of_the_mean_size": 15.0, "mean_absolute_difference_in_changes_between_members_as_percent_of_their_mean_size": 8.7}, "BEEF-vdW against rev-vdW-DF2": {"on_each_member's_sign": {"agree": 8, "disagree": 0}, "on_each_pair's_order": {"agree": 27, "disagree": 0, "too_close_to_tell": 1}, "mean_difference": 0.376, "mean_absolute_difference_as_percent_of_the_mean_size": 18.7, "mean_absolute_difference_in_changes_between_members_as_percent_of_their_mean_size": 16.7}}}, {"quantity": "the change of work function, in eV", "methods_and_checks": ["Plane-wave PAW DFT in VASP 6.6.1, at 0 K with no vibrations. rev-vdW-DF2 relaxed the structures, and r²SCAN+rVV10, optB88-vdW and BEEF-vdW are single points on those. These calculations missed our marks against measured monolayers, as their changes of work function are off by 69 to 87%, mostly too negative, and their energies are unchecked. A second, harder search of 55 random layers found a packing over 0.1 eV lower for 3 of them, by up to 0.3 eV (16%). It moved their changes of work function, which depend strongly on the packing, by about 0.14 eV (12%) on average, and by up to 1.6 eV."], "members": [{"member": "R–COOH → RCOO* + ½ H₂", "rev-vdW-DF2": -0.19, "r²SCAN+rVV10": -0.08, "optB88-vdW": -0.16, "BEEF-vdW": -0.07}, {"member": "R–C≡CH → RCC* + ½ H₂", "rev-vdW-DF2": 0.84, "r²SCAN+rVV10": 1.05, "optB88-vdW": 0.88, "BEEF-vdW": 1.0}, {"member": "R–NH₂ → RNH₂*", "rev-vdW-DF2": -0.98, "r²SCAN+rVV10": -0.91, "optB88-vdW": -0.98, "BEEF-vdW": -0.97}, {"member": "R–OH → RO* + ½ H₂", "rev-vdW-DF2": 0.77, "r²SCAN+rVV10": 1.01, "optB88-vdW": 0.8, "BEEF-vdW": 0.92}, {"member": "R–PO(OH)₂ → RPO₃* + H₂", "rev-vdW-DF2": 0.46, "r²SCAN+rVV10": 0.69, "optB88-vdW": 0.49, "BEEF-vdW": 0.62}, {"member": "R–PO(OH)₂ → RPO₃H* + ½ H₂", "rev-vdW-DF2": 0.07, "r²SCAN+rVV10": 0.21, "optB88-vdW": 0.12, "BEEF-vdW": 0.21}, {"member": "R–SH → RS* + ½ H₂", "rev-vdW-DF2": 0.59, "r²SCAN+rVV10": 0.78, "optB88-vdW": 0.62, "BEEF-vdW": 0.73}, {"member": "R–SO₃H → RSO₃* + ½ H₂", "rev-vdW-DF2": 0.34, "r²SCAN+rVV10": 0.49, "optB88-vdW": 0.38, "BEEF-vdW": 0.49}], "agreement": {"margin": 0.3, "all methods": {"on_each_member's_sign": {"agree": 6, "disagree": 0, "too_close_to_tell": 2}, "on_each_pair's_order": {"agree": 19, "disagree": 0, "too_close_to_tell": 9}}, "r²SCAN+rVV10 against rev-vdW-DF2": {"on_each_member's_sign": {"agree": 6, "disagree": 0, "too_close_to_tell": 2}, "on_each_pair's_order": {"agree": 20, "disagree": 0, "too_close_to_tell": 8}, "mean_difference": 0.167, "mean_absolute_difference_as_percent_of_the_mean_size": 31.6, "mean_absolute_difference_in_changes_between_members_as_percent_of_their_mean_size": 10.6}, "optB88-vdW against rev-vdW-DF2": {"on_each_member's_sign": {"agree": 6, "disagree": 0, "too_close_to_tell": 2}, "on_each_pair's_order": {"agree": 20, "disagree": 0, "too_close_to_tell": 8}, "mean_difference": 0.0312, "mean_absolute_difference_as_percent_of_the_mean_size": 5.9, "mean_absolute_difference_in_changes_between_members_as_percent_of_their_mean_size": 2.2}, "BEEF-vdW against rev-vdW-DF2": {"on_each_member's_sign": {"agree": 6, "disagree": 0, "too_close_to_tell": 2}, "on_each_pair's_order": {"agree": 19, "disagree": 0, "too_close_to_tell": 9}, "mean_difference": 0.129, "mean_absolute_difference_as_percent_of_the_mean_size": 24.3, "mean_absolute_difference_in_changes_between_members_as_percent_of_their_mean_size": 6.7}}}]}